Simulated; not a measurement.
{"material": "Pbcm CaNb₂O₄(010) on R-3m Al₄C₃(0001)", "family": "junctions of semiconductors and insulators", "design": {"substrate": "Al4C3", "film": "CaNb2O4", "fit": 1}, "method": "One abrupt interface between two stoichiometric slabs in vacuum, at 0 K, with the film strained to the substrate. Indices are on the axes of each space group's standard setting. Each crystal was relaxed beforehand in r²SCAN+rVV10 in VASP. The learned potential PET-MAD ranked its faces and endings, and with D3 chose the arrangement, and but for magnetic metals and some other magnets set the film's thinning and inner displacements and each slab's far face, which DFT holds as they are. r²SCAN+rVV10 in our DFT code (PAW, 480 eV, dipole correction) relaxed up to 6 Å on each side of the interface, and the same atoms of each slab alone, for up to three pairs of endings. The values are those of the pair with the highest work of separation less the cost of its two cuts, which is the potential's less what the bare slabs gain in DFT. Band edges are those of the unstrained bulk crystals in HSE06, plus any spin–orbit shift from r²SCAN in VASP, lined up by the atoms' potentials in each slab's middle, and followed to the interface along any field there.", "check_against_measurements": {"summary": "The valence offsets were compared with published measurements on 103 pairs, whatever face was measured, and the conduction offsets on 40, many of them derived from measured gaps. They were 0.91 and 0.93 eV off (root mean square). Half of the valence offsets were within 0.38 eV, but 19 missed by over 1 eV, and the worst by 3.9 eV. Sorted afterwards, those with a face that is said to be made neutral by a partly filled plane, or with a warning of a field, did no better than predicting no change, and those with a gap of over 6 eV were about 1.2 eV off. The work and the dipole are unchecked. About a fifth of the library was added after this comparison: most of its magnets, ordered alloys and semimetals, every crystal of over 24 atoms, and those with Pr, Nd or a noble gas.", "properties": {"valence offset": {"bar": "missed, with a mean error in a change of 0.92 eV, against a bar of 0.35 and 1.76 for predicting no change", "least_change_taken_as_resolved": "0.95 eV"}, "conduction offset": {"bar": "missed, with a mean error in a change of 0.70 eV, against a bar of 0.35 and 1.42 for predicting no change", "least_change_taken_as_resolved": "0.95 eV"}}}, "known_limit": "Our DFT code often warns that a k-mesh, which is shifted off Γ, lacks the crystal's symmetry. For 107 bulk crystals with that warning, the HSE06 gaps were within 0.1 eV of VASP's. Its effect on the slabs is untested.", "warnings": ["Only those faces of CaNb₂O₄ that have small cells were tried, so it may have one of lower energy.", "Nothing tests how far the two crystals would react in time, or whether this interface could be grown. Other faces, endings or oxygen contents can give very different values."], "caution": "Some of these results are doubtful; see the notes after them.", "substrate": {"formula": "Al4C3", "space_group": "R-3m", "lattice_lengths_A": [3.33, 3.33, 24.898], "face": "(0001)", "cells_in_the_ending": 1, "outer_planes_before_relaxing": "Al, C at 0.3 Å, Al at 2.2 Å", "on_the_relaxed_bare_face": "each element's outermost atom lies at a depth of 0.0 Å for Al and 0.2 Å for C", "hse06_gap_eV": 2.14, "r2scan_rvv10_gap_without_spin_orbit_coupling_eV": 1.67, "spin_orbit_coupling_included": false, "bare_ionisation_energy_eV": 4.65, "bare_electron_affinity_eV": 2.51}, "film": {"formula": "CaNb2O4", "space_group": "Pbcm", "lattice_lengths_A": [5.048, 11.88, 5.831], "face": "(010)", "cells_in_the_ending": 1, "outer_planes_before_relaxing": "Ca, O₄ at 1.6 Å, Nb₄ at 2.9 Å (the cut goes through a plane of Ca₂, and leaves it partly filled, with Ca)", "on_the_relaxed_bare_face": "each element's outermost atom lies at a depth of 0.0 Å for Ca, 1.4 Å for O and 2.7 Å for Nb", "note": "The lattice lengths are the unstrained crystal's, and the bare levels the strained film's.", "hse06_gap_eV": 2.09, "r2scan_rvv10_gap_without_spin_orbit_coupling_eV": 1.5, "spin_orbit_coupling_included": true, "bare_ionisation_energy_eV": 2.3, "bare_electron_affinity_eV": 0.21}, "fit": "2 cells of CaNb₂O₄(010) on 6 of Al₄C₃(0001), with [001] along [10-10], in 57.6 Å² and 238 atoms; the film is strained by −1.1% and −1.1% in the plane and +0.3% along its normal", "values": {"valence_offset_eV": 2.21, "conduction_offset_eV": 2.16, "work_of_separation_J_per_m2": 0.52, "shortest_distance_across_A": 2.78, "interface_dipole_eV": -0.14, "alignment": "a broken gap (type III), with the lower conduction edge in Al₄C₃ and the higher valence edge in CaNb₂O₄"}, "standard_errors": {"valence_offset_eV": 0.2, "conduction_offset_eV": 0.2, "interface_dipole_eV": 0.21}, "definitions": {"valence_offset_eV": "The film's valence edge less the substrate's.", "conduction_offset_eV": "The film's conduction edge less the substrate's.", "work_of_separation_J_per_m2": "The energy to part the interface into two relaxed slabs, with the film still strained.", "shortest_distance_across_A": "The shortest distance between an atom of the substrate and one of the film.", "interface_dipole_eV": "How far joining raises the film's levels against the substrate's, from where a common vacuum level puts them.", "standard_errors": "Rough allowances for tied endings, a field in a slab, charge in r²SCAN's bands or a semimetal's gap on the k-mesh. They aren't statistical, and leave out the method's own error."}, "search": ["the learned potential PET-MAD, with D3's dispersion, relaxed 32 placings of 2 pairs of endings, and has a work of separation of 1.03 J/m² for this one", "Al₄C₃ ends, before relaxing and in one cell of its face, in Al, C at 0.3 Å, Al at 2.2 Å", "CaNb₂O₄ ends, before relaxing and in one cell of its face, in Ca, O₄ at 1.6 Å, Nb₄ at 2.9 Å (the cut goes through a plane of Ca₂, and leaves it partly filled, with Ca)"], "other_endings": ["in the same DFT with CaNb₂O₄ ending in Ca, O₄ at 1.7 Å, Nb₄ at 3.0 Å (the cut goes through a plane of Ca₂, and leaves it partly filled, with Ca), which ranks 0.02 J/m² behind: valence offset +2.25 eV, conduction offset +2.20 eV, dipole −0.01 eV and work of separation 0.53 J/m², with a bare ionisation energy of 2.39 eV for CaNb₂O₄ and Ca–C nearest across (its joined cell's furthest atom, of Al, moved 0.56 Å; less sure, for charge in r²SCAN's own bands and states deep in a bare slab's gap)", "another pair of endings ties with the first, in this ranking or in the potential's alone, so its values could have come first"], "bonding": "shortest distance across 2.78 Å (Ca–C, the film's atom first); contacts within 1.17 times their covalent radii and 0.7 Å of both atoms' shortest: Ca–C 1.7 per nm² at 2.78 Å, Ca–Al 6.9 per nm² at 2.84–3.21 Å", "structure": {"cell_A": [[0.0, 5.768, 0.0], [-9.991, 0.0, 0.0], [0.0, 0.0, 61.44]], "symbols": "Al C Al C Al C Al Al C Al C Al C Al Al C Al C Al C Al Al C Al C Al C Al Al C Al C Al C Al Al C Al C Al C Al Al C Al C Al C Al Al C Al C Al C Al Al C Al C Al C Al Al C Al C Al C Al Al C Al C Al C Al Al C Al C Al C Al Al C Al C Al C Al Al C Al C Al C Al Al C Al C Al C Al Al C Al C Al C Al Al C Al C Al C Al Al C Al C Al C Al Ca O O O O Nb Nb Nb Nb O O O O Ca Ca O O O O Nb Nb Nb Nb O O O O Ca Ca O O O O Nb Nb Nb Nb O O O O Ca Ca O O O O Nb Nb Nb Nb O O O O Ca Ca O O O O Nb Nb Nb Nb O O O O Ca Ca O O O O Nb Nb Nb Nb O O O O Ca Ca O O O O Nb Nb Nb Nb O O O O Ca Ca O O O O Nb Nb Nb Nb O O O O Ca", "substrate_atoms": 126, "positions_from_the_learned_potential_A": [[-6.66, 1.92, 6.51], [-6.66, 5.76, 6.75], [-6.66, 5.76, 8.69], [-6.66, 1.92, 9.7], [-4.99, 0.96, 10.68], [-5.0, 0.96, 12.59], [-6.66, 1.92, 12.93], [-5.0, 0.96, 14.75], [-6.66, 1.92, 15.08], [-6.66, 1.92, 16.99], [-5.0, 0.96, 17.99], [-5.0, 2.88, 18.98], [-5.0, 2.88, 20.89], [-5.0, 0.96, 21.23], [-3.33, 0.0, 23.04], [-5.0, 0.96, 23.38], [-4.97, 0.95, 25.27], [-6.65, 5.76, 26.28], [-6.59, 1.85, 27.19], [-6.69, 1.9, 29.15], [-8.33, 2.85, 28.88], [-8.33, 4.8, 6.51], [-8.33, 2.88, 6.75], [-8.32, 2.88, 8.69], [-8.33, 4.8, 9.7], [-6.66, 3.84, 10.68], [-6.66, 3.85, 12.59], [-8.33, 4.81, 12.93], [-6.66, 3.85, 14.75], [-8.33, 4.81, 15.08], [-8.33, 4.81, 16.99], [-6.66, 3.85, 17.99], [-6.66, 5.77, 18.98], [-6.66, 5.77, 20.89], [-6.66, 3.85, 21.23], [-5.0, 2.88, 23.04], [-6.66, 3.85, 23.38], [-6.65, 3.86, 25.29], [-8.33, 2.89, 26.39], [-8.32, 4.91, 27.24], [-8.33, 4.78, 29.24], [-0.0, 0.0, 29.44], [-3.33, 1.92, 6.51], [-3.33, 5.76, 6.75], [-3.33, 5.76, 8.69], [-3.33, 1.92, 9.7], [-1.66, 0.96, 10.68], [-1.67, 0.96, 12.59], [-3.33, 1.92, 12.93], [-1.67, 0.96, 14.75], [-3.33, 1.92, 15.08], [-3.33, 1.92, 16.99], [-1.67, 0.96, 17.99], [-1.67, 2.88, 18.98], [-1.67, 2.88, 20.89], [-1.67, 0.96, 21.23], [-0.0, 0.0, 23.04], [-1.67, 0.96, 23.38], [-1.69, 0.95, 25.27], [-3.33, 0.01, 26.32], [-3.33, 1.94, 27.25], [-3.33, 2.0, 29.25], [-5.06, 2.88, 29.25], [-5.0, 4.8, 6.51], [-5.0, 2.88, 6.75], [-4.99, 2.88, 8.69], [-5.0, 4.8, 9.7], [-3.33, 3.84, 10.68], [-3.33, 3.85, 12.59], [-5.0, 4.81, 12.93], [-3.33, 3.85, 14.75], [-5.0, 4.81, 15.08], [-5.0, 4.81, 16.99], [-3.33, 3.85, 17.99], [-3.33, 5.77, 18.98], [-3.33, 5.77, 20.89], [-3.33, 3.85, 21.23], [-1.67, 2.88, 23.04], [-3.33, 3.85, 23.38], [-3.33, 3.84, 25.28], [-4.98, 2.9, 26.32], [-4.99, 4.83, 27.28], [-4.97, 4.81, 29.28], [-6.66, 0.0, 29.44], [-0.0, 1.92, 6.51], [-0.0, 5.76, 6.75], [-9.99, 5.76, 8.69], [-0.0, 1.92, 9.7], [-8.32, 0.96, 10.68], [-8.33, 0.96, 12.59], [-0.0, 1.92, 12.93], [-8.33, 0.96, 14.75], [-9.99, 1.92, 15.08], [-9.99, 1.92, 16.99], [-8.33, 0.96, 17.99], [-8.33, 2.88, 18.98], [-8.33, 2.88, 20.89], [-8.33, 0.96, 21.23], [-6.66, 0.0, 23.04], [-8.33, 0.96, 23.38], [-8.33, 0.98, 25.27], [-0.01, 5.76, 26.28], [-0.07, 1.86, 27.19], [-9.97, 1.9, 29.15], [-1.6, 2.88, 29.24], [-1.67, 4.8, 6.51], [-1.67, 2.88, 6.75], [-1.66, 2.88, 8.69], [-1.67, 4.8, 9.7], [-9.99, 3.84, 10.68], [-0.0, 3.85, 12.59], [-1.67, 4.81, 12.93], [-0.0, 3.85, 14.75], [-1.67, 4.81, 15.08], [-1.67, 4.81, 16.99], [-0.0, 3.85, 17.99], [-0.0, 5.77, 18.98], [-0.0, 5.77, 20.89], [-0.0, 3.85, 21.23], [-8.33, 2.88, 23.04], [-9.99, 3.85, 23.38], [-0.01, 3.86, 25.29], [-1.68, 2.9, 26.32], [-1.67, 4.83, 27.28], [-1.69, 4.81, 29.28], [-3.33, 0.08, 29.38], [-0.08, 0.67, 54.93], [-9.25, 4.98, 53.55], [-9.25, 2.12, 53.55], [-1.77, 0.67, 53.56], [-1.73, 3.55, 53.48], [-3.41, 0.67, 52.26], [-0.93, 2.12, 52.22], [-0.93, 4.98, 52.23], [-3.4, 3.55, 52.25], [-1.75, 0.67, 50.94], [-1.78, 3.55, 50.93], [-9.23, 5.0, 50.9], [-9.23, 2.1, 50.9], [-0.18, 3.55, 49.31], [-3.26, 0.67, 49.23], [-4.18, 4.97, 47.63], [-4.18, 2.14, 47.63], [-1.67, 0.67, 47.6], [-1.67, 3.55, 47.57], [-0.02, 0.67, 46.33], [-2.5, 2.11, 46.29], [-2.5, 4.99, 46.29], [-0.02, 3.55, 46.25], [-1.68, 0.67, 45.01], [-1.67, 3.55, 44.98], [-4.18, 5.02, 44.95], [-4.18, 2.09, 44.95], [-3.25, 3.55, 43.35], [-0.17, 0.67, 43.27], [-9.24, 4.97, 41.67], [-9.24, 2.13, 41.67], [-1.76, 0.67, 41.65], [-1.76, 3.55, 41.61], [-3.41, 0.67, 40.37], [-0.93, 2.11, 40.33], [-0.93, 4.99, 40.33], [-3.41, 3.55, 40.29], [-1.75, 0.67, 39.05], [-1.76, 3.55, 39.01], [-9.24, 5.02, 38.99], [-9.24, 2.09, 38.99], [-0.18, 3.55, 37.39], [-3.26, 0.67, 37.31], [-4.19, 4.99, 35.72], [-4.19, 2.12, 35.72], [-1.65, 0.67, 35.7], [-1.68, 3.55, 35.69], [-0.03, 0.66, 34.37], [-2.5, 2.1, 34.4], [-2.5, 5.0, 34.41], [-0.02, 3.55, 34.37], [-1.69, 0.66, 33.16], [-1.68, 3.55, 33.1], [-4.16, 5.0, 33.11], [-4.16, 2.12, 33.1], [-3.33, 3.59, 31.59], [-5.08, 0.67, 54.93], [-4.25, 4.98, 53.55], [-4.25, 2.12, 53.55], [-6.76, 0.67, 53.56], [-6.73, 3.55, 53.48], [-8.4, 0.67, 52.26], [-5.93, 2.12, 52.22], [-5.93, 4.98, 52.23], [-8.39, 3.55, 52.25], [-6.75, 0.67, 50.94], [-6.77, 3.55, 50.93], [-4.23, 5.0, 50.9], [-4.23, 2.1, 50.9], [-5.17, 3.55, 49.31], [-8.25, 0.67, 49.23], [-9.18, 4.97, 47.63], [-9.18, 2.14, 47.63], [-6.67, 0.67, 47.6], [-6.67, 3.55, 47.57], [-5.02, 0.67, 46.33], [-7.5, 2.11, 46.29], [-7.5, 4.99, 46.29], [-5.02, 3.55, 46.25], [-6.67, 0.67, 45.01], [-6.67, 3.55, 44.98], [-9.18, 5.02, 44.95], [-9.18, 2.09, 44.95], [-8.25, 3.55, 43.35], [-5.17, 0.67, 43.27], [-4.24, 4.97, 41.67], [-4.24, 2.13, 41.67], [-6.75, 0.67, 41.65], [-6.75, 3.55, 41.61], [-8.4, 0.67, 40.37], [-5.92, 2.11, 40.33], [-5.92, 4.99, 40.33], [-8.4, 3.55, 40.29], [-6.75, 0.67, 39.05], [-6.75, 3.55, 39.01], [-4.25, 5.02, 38.99], [-4.25, 2.09, 38.99], [-5.17, 3.55, 37.39], [-8.25, 0.67, 37.31], [-9.19, 4.98, 35.72], [-9.19, 2.12, 35.73], [-6.65, 0.67, 35.7], [-6.67, 3.55, 35.68], [-5.02, 0.67, 34.37], [-7.49, 2.1, 34.4], [-7.49, 5.0, 34.4], [-5.02, 3.55, 34.36], [-6.69, 0.66, 33.15], [-6.68, 3.55, 33.09], [-9.16, 4.98, 33.1], [-9.16, 2.11, 33.11], [-8.33, 3.52, 31.6]], "relaxed_positions_A": [[-6.66, 1.92, 6.51], [-6.66, 5.76, 6.75], [-6.66, 5.76, 8.69], [-6.66, 1.92, 9.7], [-4.99, 0.96, 10.68], [-5.0, 0.96, 12.59], [-6.66, 1.92, 12.93], [-5.0, 0.96, 14.75], [-6.66, 1.92, 15.08], [-6.66, 1.92, 16.99], [-5.0, 0.96, 17.99], [-5.0, 2.88, 18.98], [-5.0, 2.88, 20.89], [-5.0, 0.96, 21.23], [-3.33, 0.0, 23.04], [-5.0, 0.96, 23.38], [-4.97, 0.94, 25.29], [-6.65, 5.75, 26.27], [-6.6, 1.85, 27.2], [-6.67, 1.88, 29.13], [-8.32, 2.83, 29.0], [-8.33, 4.8, 6.51], [-8.33, 2.88, 6.75], [-8.32, 2.88, 8.69], [-8.33, 4.8, 9.7], [-6.66, 3.84, 10.68], [-6.66, 3.85, 12.59], [-8.33, 4.81, 12.93], [-6.66, 3.85, 14.75], [-8.33, 4.81, 15.08], [-8.33, 4.81, 16.99], [-6.66, 3.85, 17.99], [-6.66, 5.77, 18.98], [-6.66, 5.77, 20.89], [-6.66, 3.85, 21.23], [-5.0, 2.88, 23.04], [-6.66, 3.85, 23.38], [-6.66, 3.86, 25.3], [-8.32, 2.89, 26.34], [-8.32, 4.88, 27.26], [-8.32, 4.77, 29.24], [-0.01, -0.01, 29.49], [-3.33, 1.92, 6.51], [-3.33, 5.76, 6.75], [-3.33, 5.76, 8.69], [-3.33, 1.92, 9.7], [-1.66, 0.96, 10.68], [-1.67, 0.96, 12.59], [-3.33, 1.92, 12.93], [-1.67, 0.96, 14.75], [-3.33, 1.92, 15.08], [-3.33, 1.92, 16.99], [-1.67, 0.96, 17.99], [-1.67, 2.88, 18.98], [-1.67, 2.88, 20.89], [-1.67, 0.96, 21.23], [0.0, 0.0, 23.04], [-1.67, 0.96, 23.38], [-1.69, 0.94, 25.29], [-3.33, -0.0, 26.3], [-3.33, 1.92, 27.27], [-3.33, 1.96, 29.24], [-5.05, 2.86, 29.31], [-5.0, 4.8, 6.51], [-5.0, 2.88, 6.75], [-4.99, 2.88, 8.69], [-5.0, 4.8, 9.7], [-3.33, 3.84, 10.68], [-3.33, 3.85, 12.59], [-5.0, 4.81, 12.93], [-3.33, 3.85, 14.75], [-5.0, 4.81, 15.08], [-5.0, 4.81, 16.99], [-3.33, 3.85, 17.99], [-3.33, 5.77, 18.98], [-3.33, 5.77, 20.89], [-3.33, 3.85, 21.23], [-1.67, 2.88, 23.04], [-3.33, 3.85, 23.38], [-3.33, 3.84, 25.3], [-4.98, 2.88, 26.29], [-4.99, 4.82, 27.28], [-4.98, 4.79, 29.25], [-6.65, -0.01, 29.49], [-0.0, 1.92, 6.51], [-0.0, 5.76, 6.75], [-9.99, 5.76, 8.69], [0.0, 1.92, 9.7], [-8.32, 0.96, 10.68], [-8.33, 0.96, 12.59], [0.0, 1.92, 12.93], [-8.33, 0.96, 14.75], [-9.99, 1.92, 15.08], [-9.99, 1.92, 16.99], [-8.33, 0.96, 17.99], [-8.33, 2.88, 18.98], [-8.33, 2.88, 20.89], [-8.33, 0.96, 21.23], [-6.66, 0.0, 23.04], [-8.33, 0.96, 23.38], [-8.33, 0.96, 25.29], [-0.01, 5.75, 26.27], [-0.06, 1.85, 27.2], [-9.98, 1.88, 29.13], [-1.61, 2.86, 29.32], [-1.67, 4.8, 6.51], [-1.67, 2.88, 6.75], [-1.66, 2.88, 8.69], [-1.67, 4.8, 9.7], [-9.99, 3.84, 10.68], [0.0, 3.85, 12.59], [-1.67, 4.81, 12.93], [0.0, 3.85, 14.75], [-1.67, 4.81, 15.08], [-1.67, 4.81, 16.99], [0.0, 3.85, 17.99], [0.0, 5.77, 18.98], [0.0, 5.77, 20.89], [0.0, 3.85, 21.23], [-8.33, 2.88, 23.04], [-9.99, 3.85, 23.38], [-0.0, 3.86, 25.3], [-1.68, 2.88, 26.29], [-1.67, 4.82, 27.28], [-1.68, 4.79, 29.26], [-3.33, 0.05, 29.43], [-0.09, 0.67, 55.01], [-9.26, 4.99, 53.63], [-9.26, 2.12, 53.62], [-1.78, 0.67, 53.64], [-1.75, 3.55, 53.56], [-3.42, 0.67, 52.34], [-0.94, 2.12, 52.3], [-0.94, 4.99, 52.3], [-3.41, 3.56, 52.33], [-1.76, 0.67, 51.02], [-1.79, 3.56, 51.01], [-9.24, 5.01, 50.98], [-9.24, 2.11, 50.98], [-0.19, 3.56, 49.39], [-3.27, 0.67, 49.31], [-4.19, 4.98, 47.71], [-4.19, 2.14, 47.71], [-1.68, 0.67, 47.68], [-1.68, 3.56, 47.65], [-0.03, 0.67, 46.41], [-2.51, 2.12, 46.37], [-2.51, 5.0, 46.37], [-0.04, 3.56, 46.33], [-1.69, 0.67, 45.09], [-1.68, 3.56, 45.05], [-4.19, 5.02, 45.03], [-4.19, 2.09, 45.03], [-3.26, 3.56, 43.43], [-0.19, 0.67, 43.35], [-9.25, 4.98, 41.75], [-9.25, 2.14, 41.75], [-1.77, 0.67, 41.72], [-1.77, 3.56, 41.69], [-3.42, 0.67, 40.45], [-0.94, 2.12, 40.41], [-0.94, 5.0, 40.41], [-3.42, 3.56, 40.37], [-1.77, 0.67, 39.13], [-1.77, 3.56, 39.09], [-9.25, 5.03, 39.07], [-9.25, 2.09, 39.07], [-0.19, 3.56, 37.47], [-3.27, 0.67, 37.39], [-4.19, 4.99, 35.8], [-4.19, 2.13, 35.8], [-1.67, 0.67, 35.77], [-1.67, 3.56, 35.74], [-0.03, 0.68, 34.45], [-2.5, 2.11, 34.47], [-2.5, 5.01, 34.48], [-0.02, 3.56, 34.44], [-1.69, 0.67, 33.23], [-1.69, 3.56, 33.16], [-4.16, 5.0, 33.17], [-4.17, 2.12, 33.16], [-3.34, 3.57, 31.72], [-5.09, 0.67, 55.01], [-4.26, 4.99, 53.63], [-4.26, 2.12, 53.62], [-6.77, 0.67, 53.64], [-6.74, 3.55, 53.56], [-8.41, 0.67, 52.34], [-5.94, 2.12, 52.3], [-5.94, 4.99, 52.3], [-8.4, 3.56, 52.33], [-6.76, 0.67, 51.02], [-6.78, 3.56, 51.01], [-4.24, 5.01, 50.98], [-4.24, 2.11, 50.98], [-5.18, 3.56, 49.39], [-8.26, 0.67, 49.31], [-9.19, 4.98, 47.71], [-9.19, 2.14, 47.71], [-6.68, 0.67, 47.68], [-6.68, 3.56, 47.65], [-5.03, 0.67, 46.41], [-7.51, 2.12, 46.37], [-7.51, 5.0, 46.37], [-5.03, 3.56, 46.33], [-6.68, 0.67, 45.09], [-6.68, 3.56, 45.05], [-9.19, 5.02, 45.03], [-9.19, 2.09, 45.03], [-8.26, 3.56, 43.43], [-5.18, 0.67, 43.35], [-4.25, 4.98, 41.75], [-4.26, 2.14, 41.75], [-6.76, 0.67, 41.72], [-6.76, 3.56, 41.69], [-8.41, 0.67, 40.45], [-5.93, 2.12, 40.41], [-5.93, 5.0, 40.41], [-8.41, 3.56, 40.37], [-6.76, 0.67, 39.13], [-6.76, 3.56, 39.09], [-4.26, 5.03, 39.07], [-4.26, 2.09, 39.07], [-5.18, 3.56, 37.47], [-8.26, 0.67, 37.39], [-9.19, 4.99, 35.8], [-9.19, 2.13, 35.8], [-6.67, 0.67, 35.77], [-6.66, 3.56, 35.74], [-5.03, 0.68, 34.44], [-7.5, 2.11, 34.48], [-7.5, 5.01, 34.48], [-5.02, 3.56, 34.44], [-6.69, 0.67, 33.22], [-6.69, 3.56, 33.16], [-9.17, 5.0, 33.17], [-9.16, 2.12, 33.18], [-8.35, 3.56, 31.74]], "largest_force_eV_per_A": 0.026}, "notes_on_the_results": {"warnings": ["Alone, the slab of CaNb₂O₄ has states deep in its gap, as a face that isn't fully reconstructed does. Its bare levels, the dipole and the work may therefore be far from a real surface's, and so may the line-up where the crystals hardly bond.", "In r²SCAN's narrower gaps the two crystals' bands overlap, so charge that passes between them may make the offsets too small."]}, "run_times": ["structure search with the learned potential PET-MAD and D3 (238 atoms): 517 s on 16 vCPUs (Intel Xeon).", "r²SCAN+rVV10 potentials and edges of a bulk crystal in our DFT code, 2 runs (7 to 28 atoms): 5 to 12 s each on 16 vCPUs (AMD EPYC, Intel Xeon).", "HSE06 band edges of a bulk crystal in our DFT code (7 atoms): 17 s on 16 vCPUs (AMD EPYC).", "HSE06 band edges of a bulk crystal in our DFT code (28 atoms): 9 s on 60 vCPUs (AMD EPYC).", "r²SCAN+rVV10 relaxation of a slab in our DFT code, 4 runs (112 to 238 atoms): 1,545 to 10,181 s each on 16 vCPUs (Intel Xeon).", "r²SCAN+rVV10 single point of a slab in our DFT code, 4 runs (112 to 238 atoms): 366 to 3,119 s each on 16 vCPUs (Intel Xeon).", "r²SCAN+rVV10 relaxation of a slab in our DFT code (126 atoms): 62 s on 16 vCPUs (AMD EPYC).", "r²SCAN+rVV10 single point of a slab in our DFT code (126 atoms): 43 s on 16 vCPUs (Intel Xeon)."]}